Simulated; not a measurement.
{"material": "R-3m PtCoO₂(0001) on P-3m1 HfSe₂(0001)", "family": "metals on semiconductors and insulators", "design": {"substrate": "HfSe2", "film": "PtCoO2", "fit": 1}, "method": "One abrupt interface between two stoichiometric slabs in vacuum, at 0 K, with the film strained to the substrate. Indices are on the axes of each space group's standard setting. Each crystal was relaxed beforehand in r²SCAN+rVV10 in VASP. The learned potential PET-MAD ranked its faces and endings, and with D3 chose the arrangement, and but for magnetic metals and some other magnets set the film's thinning and inner displacements and each slab's far face, which DFT holds as they are. r²SCAN+rVV10 in our DFT code (PAW, 480 eV, dipole correction) relaxed up to 6 Å on each side of the interface, and the same atoms of each slab alone, for up to three pairs of endings. The values are those of the pair with the highest work of separation less the cost of its two cuts, which is the potential's less what the bare slabs gain in DFT. Band edges are those of the unstrained bulk crystals in HSE06, plus any spin–orbit shift from r²SCAN in VASP, lined up by the atoms' potentials in each slab's middle, and followed to the interface along any field there.", "check_against_measurements": {"summary": "The barriers were compared with published measurements on 249 pairs, whatever face was measured and with a pair's two barriers related by its measured gap, and were 0.45 eV off for electrons and 0.53 for holes (root mean square), with the largest misses on wide gaps. Their differences between two substrates under one metal beat predicting none, though for electrons only narrowly without the gaps of over 5 eV, but those between two metals on one substrate didn't: they were 0.44 eV off against 0.38, though 70% of those measured at 0.2 eV or more had the right sign. The works were compared with those of 62 pairs, mostly from liquid drops on ceramics or glass and then raised by 28% (the median by which the solid metals' calculated surface energies exceed their liquids' measured surface tensions), and were 0.76 J/m² too high on average, most of all on nitrides, SiC and diamond, and their differences were worse than predicting none (1.04 against 0.54 J/m²). The dipole is unchecked. Where two metals' barriers were calculated to differ by 0.65 eV or more, the measured difference was typically a third of that, so a ranking of metals is the calculation's, and may not hold in real contacts. The 25 electron barriers that were calculated at 0.6 eV or less, with 1.5 eV or more for holes, were 0.5 eV too low on average. About a fifth of the library was added after this comparison: most of its magnets, ordered alloys and semimetals, every crystal of over 24 atoms, and those with Pr, Nd or a noble gas. Eleven electron barriers with those metals, seven of them Cr's, were then 0.77 eV off, or 0.43 without Cr on BN, which was 2.2 eV too low. Three more were stopped unfinished.", "properties": {"electron barrier": {"bar": "missed, with an error in a change of substrate of 0.63 eV, against a bar of 0.40 and 1.31 for predicting no change", "least_change_taken_as_resolved": "0.65 eV"}, "hole barrier": {"bar": "missed, with an error in a change of substrate of 0.80 eV, against a bar of 0.40 and 1.71 for predicting no change", "least_change_taken_as_resolved": "0.8 eV"}}, "failed": {"a barrier's change between two metals on one substrate": "an error of 0.44 eV, against a bar of 0.40 and 0.38 for predicting no change", "work of separation": "an error in a change of 1.04 J/m², against a bar of 0.45 and 0.54 for predicting no change"}}, "known_limit": "Against measurements of liquid metals on crystals with a gap, this method's works of separation did worse than predicting no change. They are those of ideal, clean faces, and can be many times the measured ones, above all on diamond, SiC and nitrides.", "warnings": ["Nothing tests how far the two crystals would react in time, or whether this interface could be grown. Other faces, endings or oxygen contents can give very different values."], "caution": "Some of these results are doubtful; see the notes after them.", "substrate": {"formula": "HfSe2", "space_group": "P-3m1", "lattice_lengths_A": [3.755, 3.755, 6.19], "face": "(0001)", "cells_in_the_ending": 1, "outer_planes_before_relaxing": "Se, Hf at 1.6 Å", "on_the_relaxed_bare_face": "each element's outermost atom lies at a depth of 0.0 Å for Se and 1.5 Å for Hf", "hse06_gap_eV": 1.0, "r2scan_rvv10_gap_without_spin_orbit_coupling_eV": 0.78, "spin_orbit_coupling_included": true, "bare_ionisation_energy_eV": 5.87, "bare_electron_affinity_eV": 4.87}, "film": {"formula": "PtCoO2", "space_group": "R-3m", "lattice_lengths_A": [2.815, 2.815, 17.819], "face": "(0001)", "cells_in_the_ending": 1, "outer_planes_before_relaxing": "Pt, O at 2.0 Å, Co at 3.0 Å", "on_the_relaxed_bare_face": "each element's outermost atom lies at a depth of 0.0 Å for Pt, 2.0 Å for O and 3.0 Å for Co", "note": "The lattice lengths are the unstrained crystal's, and the bare levels the strained film's.", "bare_work_function_eV": 5.2}, "fit": "7 cells of PtCoO₂(0001) on 4 of HfSe₂(0001), with [5-4-10] along [11-20], in 48.8 Å² and 104 atoms; the film is strained by +0.8% and +0.8% in the plane and −0.1% along its normal", "values": {"electron_barrier_eV": 0.2, "hole_barrier_eV": 0.8, "work_of_separation_J_per_m2": 2.03, "shortest_distance_across_A": 2.34, "interface_dipole_eV": 0.13}, "standard_errors": {"electron_barrier_eV": 0.2, "hole_barrier_eV": 0.2, "interface_dipole_eV": 0.2}, "definitions": {"electron_barrier_eV": "The substrate's conduction edge less the Fermi level.", "hole_barrier_eV": "The Fermi level less the substrate's valence edge.", "work_of_separation_J_per_m2": "The energy to part the interface into two relaxed slabs, with the film still strained.", "shortest_distance_across_A": "The shortest distance between an atom of the substrate and one of the film.", "interface_dipole_eV": "How far joining raises the film's levels against the substrate's, from where a common vacuum level puts them.", "standard_errors": "Rough allowances for tied endings, a field in a slab, charge in r²SCAN's bands or a semimetal's gap on the k-mesh. They aren't statistical, and leave out the method's own error."}, "search": ["the learned potential PET-MAD, with D3's dispersion, relaxed 32 placings of 2 pairs of endings, and has a work of separation of 2.17 J/m² for this one", "HfSe₂ ends, before relaxing and in one cell of its face, in Se, Hf at 1.6 Å", "PtCoO₂ ends, before relaxing and in one cell of its face, in Pt, O at 2.0 Å, Co at 3.0 Å"], "other_endings": [], "bonding": "shortest distance across 2.34 Å (Pt–Se, the film's atom first); contacts within 1.17 times their covalent radii and 0.7 Å of both atoms' shortest: Pt–Se 14.3 per nm² at 2.34–2.57 Å", "structure": {"cell_A": [[7.51, 0.0, 0.0], [-3.755, 6.503, 0.0], [0.0, 0.0, 48.0]], "symbols": "Se Hf Se Se Hf Se Se Hf Se Se Hf Se Se Hf Se Se Hf Se Se Hf Se Se Hf Se Se Hf Se Se Hf Se Se Hf Se Se Hf Se Se Hf Se Se Hf Se Se Hf Se Se Hf Se O Co O Pt O Co O Pt O Co O Pt O Co O Pt O Co O Pt O Co O Pt O Co O Pt O Co O Pt O Co O Pt O Co O Pt O Co O Pt O Co O Pt O Co O Pt O Co O Pt", "substrate_atoms": 48, "positions_from_the_learned_potential_A": [[1.87, 1.08, 7.19], [3.75, 6.5, 8.74], [-0.0, 2.17, 10.29], [1.88, 1.08, 13.4], [0.0, 0.0, 14.95], [-0.0, 2.17, 16.51], [1.88, 1.08, 19.59], [0.0, 0.0, 21.14], [-0.0, 2.17, 22.7], [1.85, 1.05, 25.71], [3.72, 6.46, 27.23], [0.0, 2.16, 28.69], [-0.0, 4.33, 7.19], [5.63, 3.25, 8.74], [-1.88, 5.42, 10.29], [-0.0, 4.34, 13.4], [-1.88, 3.25, 14.95], [-1.88, 5.42, 16.51], [-0.0, 4.34, 19.59], [-1.88, 3.25, 21.14], [-1.88, 5.42, 22.7], [0.03, 4.32, 25.72], [-1.89, 3.29, 27.23], [-1.88, 5.48, 28.88], [5.63, 1.08, 7.19], [-0.0, 6.5, 8.74], [3.75, 2.17, 10.29], [5.63, 1.08, 13.4], [3.75, 0.0, 14.95], [3.75, 2.17, 16.51], [5.63, 1.08, 19.59], [3.75, 0.0, 21.14], [3.75, 2.17, 22.7], [5.62, 1.11, 25.72], [0.0, 6.5, 27.18], [3.82, 2.13, 28.88], [3.75, 4.33, 7.19], [1.87, 3.25, 8.74], [1.88, 5.42, 10.29], [3.75, 4.34, 13.4], [1.88, 3.25, 14.95], [1.88, 5.42, 16.51], [3.75, 4.34, 19.59], [1.88, 3.25, 21.14], [1.88, 5.42, 22.7], [3.76, 4.33, 25.68], [1.93, 3.24, 27.23], [1.82, 5.37, 28.88], [-0.53, 3.71, 40.81], [0.0, 2.16, 39.95], [0.54, 0.61, 38.96], [0.54, 0.61, 36.99], [0.54, 0.61, 34.99], [-0.54, 3.7, 34.04], [-0.0, 2.16, 33.08], [-0.0, 2.16, 31.04], [-2.68, 5.56, 40.81], [-2.14, 4.02, 39.95], [5.91, 2.47, 38.96], [5.9, 2.47, 36.99], [5.9, 2.47, 34.99], [-2.68, 5.57, 34.03], [-2.14, 4.0, 33.08], [-2.08, 4.11, 31.03], [4.3, 2.78, 40.81], [4.83, 1.23, 39.95], [1.61, 6.18, 38.96], [1.61, 6.18, 36.99], [1.61, 6.18, 34.98], [4.29, 2.78, 34.03], [4.85, 1.22, 33.09], [4.76, 1.34, 31.05], [6.44, 0.92, 40.81], [3.22, 5.87, 39.95], [3.76, 4.33, 38.96], [3.75, 4.33, 36.99], [3.75, 4.33, 34.97], [6.44, 0.92, 34.04], [3.23, 5.89, 33.08], [3.1, 5.89, 31.03], [2.15, 4.64, 40.81], [2.69, 3.09, 39.95], [3.22, 1.54, 38.96], [3.22, 1.54, 36.99], [3.22, 1.54, 34.98], [2.14, 4.64, 34.03], [2.66, 3.09, 33.08], [2.72, 2.98, 31.03], [1.61, 1.85, 40.81], [2.15, 0.3, 39.95], [-1.07, 5.26, 38.96], [-1.07, 5.26, 36.99], [-1.08, 5.26, 34.98], [1.61, 1.86, 34.04], [2.14, 0.32, 33.09], [2.08, 0.19, 31.05], [0.0, 6.49, 40.81], [0.54, 4.95, 39.95], [1.08, 3.4, 38.96], [1.07, 3.4, 36.99], [1.07, 3.41, 34.99], [-0.0, 6.5, 34.03], [0.52, 4.93, 33.09], [0.66, 4.95, 31.05]], "relaxed_positions_A": [[1.87, 1.08, 7.19], [3.75, 6.5, 8.74], [-0.0, 2.17, 10.29], [1.88, 1.08, 13.4], [0.0, 0.0, 14.95], [0.0, 2.17, 16.51], [1.88, 1.08, 19.59], [0.0, 0.0, 21.14], [0.0, 2.17, 22.7], [1.85, 1.05, 25.73], [3.74, 6.45, 27.26], [-0.0, 2.16, 28.73], [-0.0, 4.33, 7.19], [5.63, 3.25, 8.74], [-1.88, 5.42, 10.29], [0.0, 4.34, 13.4], [-1.88, 3.25, 14.95], [-1.88, 5.42, 16.51], [0.0, 4.34, 19.59], [-1.88, 3.25, 21.14], [-1.88, 5.42, 22.7], [0.04, 4.32, 25.73], [-1.91, 3.28, 27.25], [-1.9, 5.5, 28.9], [5.63, 1.08, 7.19], [-0.0, 6.5, 8.74], [3.75, 2.17, 10.29], [5.63, 1.08, 13.4], [3.75, 0.0, 14.95], [3.75, 2.17, 16.51], [5.63, 1.08, 19.59], [3.75, 0.0, 21.14], [3.75, 2.17, 22.7], [5.62, 1.12, 25.72], [0.0, 6.5, 27.21], [3.85, 2.13, 28.9], [3.75, 4.33, 7.19], [1.87, 3.25, 8.74], [1.88, 5.42, 10.29], [3.75, 4.34, 13.4], [1.88, 3.25, 14.95], [1.88, 5.42, 16.51], [3.75, 4.34, 19.59], [1.88, 3.25, 21.14], [1.88, 5.42, 22.7], [3.75, 4.33, 25.67], [1.93, 3.25, 27.26], [1.81, 5.35, 28.9], [-0.53, 3.71, 40.83], [0.01, 2.16, 39.97], [0.54, 0.61, 38.98], [0.54, 0.61, 37.01], [0.54, 0.61, 35.01], [-0.54, 3.71, 34.05], [-0.0, 2.16, 33.1], [-0.0, 2.16, 31.08], [-2.68, 5.57, 40.83], [-2.14, 4.02, 39.97], [5.91, 2.47, 38.98], [5.9, 2.47, 37.01], [5.89, 2.47, 35.01], [-2.68, 5.57, 34.04], [-2.15, 4.0, 33.09], [-2.09, 4.09, 31.04], [4.3, 2.78, 40.83], [4.83, 1.23, 39.97], [1.62, 6.19, 38.98], [1.61, 6.19, 37.01], [1.61, 6.18, 35.01], [4.29, 2.78, 34.04], [4.84, 1.22, 33.11], [4.76, 1.33, 31.06], [6.44, 0.92, 40.83], [3.22, 5.88, 39.97], [3.76, 4.33, 38.98], [3.76, 4.33, 37.01], [3.75, 4.33, 35.0], [6.44, 0.92, 34.05], [3.23, 5.89, 33.09], [3.13, 5.89, 31.04], [2.15, 4.64, 40.83], [2.69, 3.09, 39.97], [3.23, 1.54, 38.98], [3.22, 1.54, 37.01], [3.22, 1.54, 35.01], [2.14, 4.64, 34.04], [2.67, 3.09, 33.09], [2.7, 3.0, 31.04], [1.62, 1.85, 40.83], [2.15, 0.3, 39.97], [-1.07, 5.26, 38.98], [-1.07, 5.26, 37.01], [-1.08, 5.26, 35.01], [1.61, 1.86, 34.05], [2.15, 0.32, 33.11], [2.1, 0.2, 31.06], [0.01, 6.5, 40.83], [0.54, 4.95, 39.97], [1.08, 3.4, 38.98], [1.07, 3.4, 37.01], [1.07, 3.4, 35.01], [-0.0, 6.5, 34.05], [0.52, 4.94, 33.11], [0.65, 4.96, 31.06]], "largest_force_eV_per_A": 0.027}, "notes_on_the_results": {"warnings": ["The Fermi level has reached r²SCAN's own conduction band, whose carriers hold it back, so the barriers are less sure. The edges are read just behind the relaxed atoms."]}, "run_times": ["structure search with the learned potential PET-MAD and D3 (104 atoms): 153 s on 16 vCPUs (AMD EPYC).", "r²SCAN+rVV10 potentials and edges of a bulk crystal in our DFT code (3 atoms): 3 s on 16 vCPUs (AMD EPYC).", "HSE06 band edges of a bulk crystal in our DFT code (3 atoms): 6 s on 16 vCPUs (AMD EPYC).", "r²SCAN+rVV10 relaxation of a slab in our DFT code, 3 runs (48 to 104 atoms): 67 to 1,154 s each on 16 vCPUs (AMD EPYC, Intel Xeon).", "r²SCAN+rVV10 single point of a slab in our DFT code, 3 runs (48 to 104 atoms): 135 to 618 s each on 16 vCPUs (Intel Xeon)."]}